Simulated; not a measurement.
{"formula": "Na4Si2S5", "space_group": "P-1", "property": "Bader charges", "method": {"name": "r²SCAN, with Bader's analysis of the density", "program": "our DFT code", "known_error": "In our tests on over 100 crystals, our DFT code's and VASP's mean charges of an element differed by 0.01 e in the median, and by about 0.3 e at most, in perchlorates, where our DFT code's match a calculation with all the electrons."}, "notes": ["Sites are numbered by element in the order of the structure's list, and are given only where an element's atoms differ by 0.05 e or more.", "A Bader charge is not an oxidation state: in a salt it's usually smaller, and in an alloy it also counts how the atoms share the space.", "Our own script averages the atoms' charges, and gives any maximum of the density on a bond between two like atoms of a non-metal or metalloid to those atoms.", "The remaining notes are on the crystal's structure and ground state.", "The gap in r²SCAN is typically 20 to 30% too narrow, by our tests."], "structure": {"cell": {"a": 6.736, "b": 7.711, "c": 10.028, "alpha": 73.37, "beta": 70.35, "gamma": 80.82}, "sites": [["Na", "1a", 0, 0, 0], ["Na", "1h", 0.5, 0.5, 0.5], ["Na", "2i", 0.078, 0.4816, 0.3153], ["Na", "2i", 0.204, 0.0018, 0.5949], ["Na", "2i", 0.27, 0.509, 0.899], ["Si", "2i", 0.3806, 0.1548, 0.1655], ["Si", "2i", 0.4263, 0.8403, 0.2273], ["S", "2i", 0.0739, 0.2425, 0.1524], ["S", "2i", 0.1753, 0.7486, 0.4177], ["S", "2i", 0.2729, 0.2488, 0.7498], ["S", "2i", 0.3748, 0.7487, 0.0494], ["S", "2i", 0.4548, 0.247, 0.3199]], "relaxed_in": "r²SCAN", "starting_structure": "a guess, made by putting other elements into another crystal's structure, and relaxing or resizing it with learned potentials"}, "values": {"mean_charges_e": {"Na": 0.87, "Si": 1.99, "S": -1.49}, "charges_of_unlike_sites_e": {"S1": -1.51, "S2": -1.5, "S3": -1.5, "S4": -1.46, "S5": -1.49}, "mean_basin_volumes_Å3": {"Na": 9.6, "Si": 9.0, "S": 35.6}}, "ground_state": {"method": "r²SCAN", "program": "our DFT code", "energy_above_hull_meV_per_atom": 0, "magnetic_order": "none"}, "run_times": {"this_property": ["Our DFT code, r²SCAN single point with Bader charges (22 atoms, 96 k-points): 21 s on 16 vCPUs (Intel Xeon)."]}}